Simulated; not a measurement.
{"property": "migration barrier, by several methods", "host": "CsBr", "host_structure": "CsCl-type", "defect": "vacancy of Cs", "charge": -1, "unpaired_electrons": 0, "definition": "One hop of an atom of Cs into the fully charged vacancy, over the shortest distance between two sites of that element (in r²SCAN's perfect crystal, 4.33 Å), counted from the lower of its two ends. It had one elastic band, and no other path or form was sought, so it needn't be the barrier to long-range diffusion. That charge needn't be the stable one.", "in_every_method": "The structures are r²SCAN's, in fixed supercells on the host's r²SCAN lattice, and the other methods' values are at those. A method shares the doubts of those that it builds on. There is no zero-point, thermal or spin–orbit term, and the two functionals have no added dispersion term. The supercells have no spin polarisation. A charged cell has a uniform background, and no correction, which would nearly cancel in a barrier.", "check_against_measurements": "The measured barriers were in cubic halides, LiH, MgO and SrTiO₃, and all but one were under 1 eV, so they say little of other oxides, nitrides or higher charges, whose errors may be several times as large.", "methods": [{"method": "r²SCAN", "program": "dft", "how": "Plane-wave PAW DFT at 520 eV, in 250 sites. The structures were relaxed with Γ alone, and the value is from single points with one mean-value k-point.", "known_error": "It missed 18 measured barriers of vacancies in simple salts and oxides by 0.10 eV on average (at worst 0.34 too low).", "barrier_eV": 0.41, "energies_of_the_band's_images_as_relaxed_eV": [0.0, 0.09, 0.31, 0.41, 0.31, 0.09, 0.0]}, {"method": "HSE06", "program": "dft", "how": "r²SCAN's value, plus the change from r²SCAN to HSE06 in self-consistent single points, in 54 sites at 520 eV with one mean-value k-point.", "known_error": "It missed 18 measured barriers of vacancies in simple salts and oxides by 0.12 eV on average (at worst 0.38 too low).", "barrier_eV": 0.33}, {"method": "RPA+ on r²SCAN's orbitals", "program": "dft", "how": "r²SCAN's value, plus the change from r²SCAN to exact exchange with random-phase correlation and a local short-range correction, evaluated once on r²SCAN's orbitals. That is for the whole cell of 54 sites at 500 eV, without the cores' correlation, at the one k-point (½, ½, 0).", "known_error": "It missed 18 measured barriers of vacancies in simple salts and oxides by 0.09 eV on average (at worst 0.33 too low). Another k-point moved its change by up to 0.24 eV in a test with a small gap, and by 0.03 or less in four others.", "barrier_eV": 0.4, "each_run_with_its_scf": ["12.7 minutes on 32 vCPUs, with 15 GiB", "12.4 minutes on 32 vCPUs, with 15 GiB"]}, {"method": "RPA+ on HSE06's orbitals", "program": "dft", "how": "HSE06's value, plus the change from HSE06 to exact exchange with random-phase correlation and a local short-range correction, evaluated once on HSE06's orbitals. That is for the whole cell of 54 sites at 500 eV, without the cores' correlation, at the one k-point (½, ½, 0).", "known_error": "It missed 18 measured barriers of vacancies in simple salts and oxides by 0.09 eV on average (at worst 0.34 too low). Other k-points moved its change by up to 0.05 eV in five hops in Si and Ge.", "barrier_eV": 0.4, "each_run_with_its_scf": ["17.3 minutes on 32 vCPUs, with 24 GiB", "15.7 minutes on 32 vCPUs, with 24 GiB"]}, {"method": "CCSD(T) embedded in RPA+", "program": "dft", "how": "The value in RPA+ on HSE06's orbitals, plus the change when coupled cluster with singles, doubles and perturbative triples replaces it for 72 electrons on and around 1 Cs and 8 Br, in the same cell and at the same k-point. It keeps about 8 to 11 virtual natural orbitals for each occupied one, with an MP2 correction for more. The rest of the crystal stays in RPA+.", "known_error": "It missed 18 measured barriers of vacancies in simple salts and oxides by 0.09 eV on average (at worst 0.34 too low). A larger region or more virtual orbitals moved it by up to 0.03 eV in five simple closed-shell hops.", "barrier_eV": 0.39, "each_run_with_its_scf_and_rpa": ["32.2 minutes on 60 vCPUs, with 76 GiB", "67.5 minutes on 60 vCPUs, with 80 GiB"]}], "warnings_in_those_runs": {"correlation_precision": "With these settings, the correlated method runs partly below double precision."}, "structures": {"about": "r²SCAN's places in the smaller cell, in Å, of the atoms near the change, at the minimum and then at the saddle, where like atoms are paired by nearness. A star marks CCSD(T)'s region.", "unit_cell_ang": [[4.328, 0.0, 0.0], [0.0, 4.328, 0.0], [0.0, 0.0, 4.328]], "supercell_ang": [[12.984, 0.0, 0.0], [0.0, 12.984, 0.0], [0.0, 0.0, 12.984]], "atoms": ["Cs* 0.00 0.00 0.00 → 0.00 0.00 -1.96", "Br* 2.24 2.24 -1.88 → 2.39 2.39 -1.96", "Br* 2.24 -2.24 -1.88 → 2.39 -2.39 -1.96", "Br* -2.24 2.24 -1.88 → -2.39 2.39 -1.96", "Br* -2.24 -2.24 -1.88 → -2.39 -2.39 -1.96", "Br* 2.16 2.16 2.37 → 2.21 2.21 2.40", "Br* 2.16 -2.16 2.37 → 2.21 -2.21 2.40", "Br* -2.16 2.16 2.37 → -2.22 2.21 2.40", "Br* -2.16 -2.16 2.37 → -2.22 -2.22 2.40"]}, "run_times": ["r²SCAN relaxation of the crystal, in the DFT code (2 atoms): 10 s on 16 vCPUs (AMD EPYC).", "r²SCAN relaxation, in the DFT code, 4 runs (53 to 249 atoms): 16 to 144 s each on 16 vCPUs (AMD EPYC).", "r²SCAN elastic band, in the DFT code, 2 runs (53 to 249 atoms): 39 to 315 s each on 32 vCPUs (AMD EPYC).", "r²SCAN single point, in the DFT code, 4 runs (53 to 249 atoms): 10 to 193 s each on 16 vCPUs (AMD EPYC).", "HSE06 single point, in the DFT code, 2 runs (53 atoms): 61 to 64 s each on 16 vCPUs (AMD EPYC).", "RPA+ single point on r²SCAN's orbitals, in the DFT code, 2 runs (53 atoms): 748 to 764 s each on 32 vCPUs (AMD EPYC).", "RPA+ single point on HSE06's orbitals, in the DFT code, 2 runs (53 atoms): 940 to 1,041 s each on 32 vCPUs (AMD EPYC).", "CCSD(T) within RPA+ single point on HSE06's orbitals, in the DFT code, 2 runs (53 atoms): 1,935 to 4,052 s each on 60 vCPUs (AMD EPYC, Intel Xeon)."]}